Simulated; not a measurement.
{"material": "P6₃mc BeO(10-10) on P4₂/mbc PdSe(100)", "family": "junctions of semiconductors and insulators", "design": {"substrate": "PdSe", "film": "BeO", "fit": 1}, "method": "One abrupt interface between two stoichiometric slabs in vacuum, at 0 K, with the film strained to the substrate. Indices are on the axes of each space group's standard setting. Each crystal was relaxed beforehand in r²SCAN+rVV10 in VASP. The learned potential PET-MAD ranked its faces and endings, and with D3 chose the arrangement, and but for magnetic metals and some other magnets set the film's thinning and inner displacements and each slab's far face, which DFT holds as they are. r²SCAN+rVV10 in our DFT code (PAW, 480 eV, dipole correction) relaxed up to 6 Å on each side of the interface, and the same atoms of each slab alone, for up to three pairs of endings. The values are those of the pair with the highest work of separation less the cost of its two cuts, which is the potential's less what the bare slabs gain in DFT. Band edges are those of the unstrained bulk crystals in HSE06, plus any spin–orbit shift from r²SCAN in VASP, lined up by the atoms' potentials in each slab's middle, and followed to the interface along any field there.", "check_against_measurements": {"summary": "The valence offsets were compared with published measurements on 103 pairs, whatever face was measured, and the conduction offsets on 40, many of them derived from measured gaps. They were 0.91 and 0.93 eV off (root mean square). Half of the valence offsets were within 0.38 eV, but 19 missed by over 1 eV, and the worst by 3.9 eV. Sorted afterwards, those with a face that is said to be made neutral by a partly filled plane, or with a warning of a field, did no better than predicting no change, and those with a gap of over 6 eV were about 1.2 eV off. The work and the dipole are unchecked. About a fifth of the library was added after this comparison: most of its magnets, ordered alloys and semimetals, every crystal of over 24 atoms, and those with Pr, Nd or a noble gas.", "properties": {"valence offset": {"bar": "missed, with a mean error in a change of 0.92 eV, against a bar of 0.35 and 1.76 for predicting no change", "least_change_taken_as_resolved": "0.95 eV"}, "conduction offset": {"bar": "missed, with a mean error in a change of 0.70 eV, against a bar of 0.35 and 1.42 for predicting no change", "least_change_taken_as_resolved": "0.95 eV"}}}, "warnings": ["Only those faces of PdSe that have small cells were tried, so it may have one of lower energy.", "Nothing tests how far the two crystals would react in time, or whether this interface could be grown. Other faces, endings or oxygen contents can give very different values."], "caution": "Some of these results are doubtful; see the notes after them.", "substrate": {"formula": "PdSe", "space_group": "P4_2/mbc", "lattice_lengths_A": [11.649, 11.649, 7.026], "face": "(100)", "cells_in_the_ending": 1, "outer_planes_before_relaxing": "Pd, Pd₂Se₄ at 0.7 Å, Pd₂ at 1.1 Å, Se₂ at 1.5 Å", "on_the_relaxed_bare_face": "each element's outermost atom lies at a depth of 0.0 Å for Se and 0.1 Å for Pd", "hse06_gap_eV": 0.91, "r2scan_rvv10_gap_without_spin_orbit_coupling_eV": 0.36, "spin_orbit_coupling_included": true, "bare_ionisation_energy_eV": 6.09, "bare_electron_affinity_eV": 5.18}, "film": {"formula": "BeO", "space_group": "P6_3mc", "lattice_lengths_A": [2.689, 2.689, 4.366], "face": "(10-10)", "cells_in_the_ending": 1, "outer_planes_before_relaxing": "BeO, BeO at 0.8 Å, BeO at 2.3 Å", "on_the_relaxed_bare_face": "each element's outermost atom lies at a depth of 0.0 Å for O and 0.2 Å for Be", "note": "The lattice lengths are the unstrained crystal's, and the bare levels the strained film's.", "hse06_gap_eV": 9.59, "r2scan_rvv10_gap_without_spin_orbit_coupling_eV": 8.51, "spin_orbit_coupling_included": false, "bare_ionisation_energy_eV": 8.51, "bare_electron_affinity_eV": -1.09}, "fit": "7 cells of BeO(10-10) on 1 of PdSe(100), with [2-423] along [001], in 81.8 Å² and 292 atoms; the film is strained by +3.5% and −3.8% in the plane and +0.4% along its normal", "values": {"valence_offset_eV": -3.13, "conduction_offset_eV": 5.56, "work_of_separation_J_per_m2": 0.46, "shortest_distance_across_A": 2.25, "interface_dipole_eV": -0.71, "alignment": "straddling (type I), with the lower conduction edge in PdSe and the higher valence edge in PdSe"}, "standard_errors": {}, "definitions": {"valence_offset_eV": "The film's valence edge less the substrate's.", "conduction_offset_eV": "The film's conduction edge less the substrate's.", "work_of_separation_J_per_m2": "The energy to part the interface into two relaxed slabs, with the film still strained.", "shortest_distance_across_A": "The shortest distance between an atom of the substrate and one of the film.", "interface_dipole_eV": "How far joining raises the film's levels against the substrate's, from where a common vacuum level puts them."}, "search": ["the learned potential PET-MAD, with D3's dispersion, relaxed 32 placings of 2 pairs of endings, and has a work of separation of 0.61 J/m² for this one", "PdSe ends, before relaxing and in one cell of its face, in Pd, Pd₂Se₄ at 0.7 Å, Pd₂ at 1.1 Å, Se₂ at 1.5 Å", "BeO ends, before relaxing and in one cell of its face, in BeO, BeO at 0.8 Å, BeO at 2.3 Å"], "other_endings": ["in the same DFT with PdSe ending in Pd, Se₂ at 0.6 Å, Pd₂ at 1.1 Å, Pd₂Se₄ at 1.5 Å, which ranks 0.07 J/m² behind: valence offset −2.91 eV, conduction offset +5.77 eV, dipole −0.35 eV and work of separation 0.50 J/m², with a bare ionisation energy of 5.95 eV for PdSe and O–Pd nearest across (its joined cell's furthest atom, of Pd, moved 1.08 Å)"], "bonding": "shortest distance across 2.25 Å (O–Pd, the film's atom first); contacts within 1.17 times their covalent radii and 0.7 Å of both atoms' shortest: O–Pd 1.2 per nm² at 2.25 Å, Be–Se 1.2 per nm² at 2.42 Å, Be–Pd 1.2 per nm² at 2.66 Å", "structure": {"cell_A": [[7.026, 0.0, 0.0], [0.0, 11.649, 0.0], [0.0, 0.0, 51.2]], "symbols": "Pd Se Se Se Se Pd Pd Pd Pd Se Se Pd Pd Se Se Pd Pd Pd Pd Se Se Se Se Pd Pd Se Se Se Se Pd Pd Pd Pd Se Se Pd Pd Se Se Pd Pd Pd Pd Se Se Se Se Pd Pd Se Se Se Se Pd Pd Pd Pd Se Se Pd Pd Se Se Pd Pd Pd Pd Se Se Se Se Pd Pd Se Se Se Se Pd Pd Pd Pd Se Se Pd Pd Se Se Pd Pd Pd Pd Se Se Se Se Pd Be O Be O Be O Be O Be O Be O Be O Be O Be O Be O Be O Be O Be O Be O Be O Be O Be O Be O Be O Be O Be O Be O Be O Be O Be O Be O Be O Be O Be O Be O Be O Be O Be O Be O Be O Be O Be O Be O Be O Be O Be O Be O Be O Be O Be O Be O Be O Be O Be O Be O Be O Be O Be O Be O Be O Be O Be O Be O Be O Be O Be O Be O Be O Be O Be O Be O Be O Be O Be O Be O Be O Be O Be O Be O Be O Be O Be O Be O Be O Be O Be O Be O Be O Be O Be O Be O Be O Be O Be O Be O Be O Be O Be O Be O Be O Be O Be O Be O", "substrate_atoms": 96, "positions_from_the_learned_potential_A": [[0.0, 2.46, 6.7], [1.67, 4.37, 6.52], [5.37, 4.37, 6.52], [5.42, 9.22, 6.78], [1.61, 9.21, 6.78], [5.55, 6.81, 7.11], [1.48, 6.81, 7.11], [3.51, 10.69, 7.25], [3.52, 2.9, 7.21], [1.91, 1.09, 7.57], [5.13, 1.09, 7.56], [0.01, 4.52, 8.41], [0.0, 9.86, 8.55], [1.95, 7.1, 9.43], [5.08, 7.1, 9.43], [3.51, 9.01, 9.68], [3.51, 5.29, 9.96], [1.73, 1.3, 10.01], [5.3, 1.3, 10.01], [5.42, 3.76, 10.11], [1.61, 3.76, 10.11], [5.32, 10.52, 10.2], [1.7, 10.52, 10.2], [7.02, 7.31, 10.88], [0.0, 4.31, 11.87], [1.76, 1.12, 12.47], [5.27, 1.12, 12.47], [1.58, 7.89, 12.63], [5.44, 7.89, 12.63], [5.27, 10.33, 12.66], [1.76, 10.33, 12.66], [3.51, 6.35, 12.86], [3.51, 2.7, 13.0], [5.09, 4.54, 13.41], [1.93, 4.54, 13.41], [0.0, 1.66, 14.04], [0.0, 7.48, 14.47], [5.09, 10.37, 15.11], [1.93, 10.37, 15.11], [3.51, 8.52, 15.51], [3.51, 0.53, 15.66], [1.76, 4.51, 15.86], [5.27, 4.51, 15.86], [1.58, 2.06, 15.89], [5.44, 2.06, 15.89], [5.27, 6.95, 16.05], [1.76, 6.95, 16.05], [0.0, 10.14, 16.64], [0.0, 1.51, 17.69], [1.76, 4.7, 18.29], [5.27, 4.7, 18.29], [5.44, 9.59, 18.45], [1.58, 9.59, 18.45], [5.27, 7.14, 18.48], [1.76, 7.14, 18.48], [3.51, 11.12, 18.68], [3.51, 3.13, 18.83], [1.93, 1.28, 19.23], [5.09, 1.28, 19.23], [0.0, 4.16, 19.87], [0.0, 9.99, 20.3], [1.93, 7.1, 20.93], [5.09, 7.1, 20.93], [3.51, 8.95, 21.33], [3.51, 5.3, 21.48], [1.76, 1.31, 21.68], [5.27, 1.31, 21.68], [5.44, 3.76, 21.71], [1.58, 3.76, 21.71], [5.27, 10.52, 21.87], [1.76, 10.52, 21.87], [0.0, 7.34, 22.47], [0.0, 4.31, 23.53], [1.87, 1.09, 24.09], [5.41, 1.11, 24.13], [1.63, 7.86, 24.24], [5.47, 7.87, 24.28], [5.37, 10.31, 24.3], [1.82, 10.3, 24.29], [3.56, 6.34, 24.51], [3.62, 2.64, 24.7], [5.16, 4.52, 25.16], [2.0, 4.51, 24.88], [0.18, 1.67, 25.7], [0.08, 7.36, 26.05], [5.25, 10.29, 26.71], [2.07, 10.38, 26.72], [3.62, 8.46, 27.19], [3.71, 0.54, 27.07], [2.35, 4.5, 27.24], [5.15, 4.39, 27.6], [1.9, 2.16, 27.37], [5.64, 2.0, 27.58], [5.38, 6.87, 27.75], [1.92, 6.84, 27.48], [0.13, 10.84, 28.06], [4.57, 10.15, 44.45], [3.56, 11.24, 44.68], [4.18, 0.87, 44.03], [3.03, 2.11, 43.96], [5.66, 10.87, 42.34], [4.55, 0.45, 42.39], [3.18, 0.03, 41.61], [2.03, 1.28, 41.59], [4.67, 10.03, 40.05], [3.54, 11.27, 40.06], [4.17, 0.87, 39.27], [3.03, 2.12, 39.25], [5.67, 10.86, 37.71], [4.54, 0.45, 37.73], [3.16, 0.04, 36.93], [2.03, 1.28, 36.91], [4.67, 10.03, 35.37], [3.54, 11.27, 35.39], [4.17, 0.87, 34.59], [3.03, 2.12, 34.58], [5.67, 10.85, 33.04], [4.54, 0.46, 33.04], [5.16, 1.73, 32.29], [4.05, 2.96, 32.24], [4.67, 10.0, 30.65], [3.55, 11.25, 30.68], [4.09, 0.97, 30.16], [3.07, 2.07, 30.0], [6.57, 0.16, 44.45], [5.57, 1.26, 44.68], [6.19, 2.53, 44.03], [5.04, 3.77, 43.96], [0.64, 0.89, 42.34], [6.55, 2.11, 42.39], [5.18, 1.7, 41.61], [4.04, 2.94, 41.59], [6.68, 0.04, 40.05], [5.54, 1.28, 40.06], [6.18, 2.54, 39.27], [5.04, 3.78, 39.25], [0.65, 0.87, 37.71], [6.55, 2.12, 37.73], [5.17, 1.71, 36.93], [4.04, 2.95, 36.91], [6.68, 0.04, 35.37], [5.54, 1.28, 35.39], [6.18, 2.54, 34.59], [5.04, 3.78, 34.58], [0.66, 0.88, 33.05], [6.55, 2.11, 33.04], [0.13, 3.37, 32.27], [6.05, 4.6, 32.24], [6.68, 0.06, 30.71], [5.54, 1.28, 30.7], [6.09, 2.6, 29.98], [5.06, 3.8, 29.88], [2.56, 8.48, 44.45], [1.55, 9.58, 44.68], [2.18, 10.85, 44.03], [1.02, 0.44, 43.96], [3.66, 9.21, 42.34], [2.54, 10.43, 42.39], [1.17, 10.02, 41.61], [0.02, 11.26, 41.59], [2.66, 8.36, 40.05], [1.53, 9.6, 40.06], [2.16, 10.86, 39.27], [1.03, 0.45, 39.25], [3.67, 9.19, 37.71], [2.53, 10.44, 37.73], [1.16, 10.03, 36.93], [0.02, 11.27, 36.91], [2.66, 8.36, 35.37], [1.53, 9.6, 35.39], [2.16, 10.86, 34.59], [1.03, 0.45, 34.58], [3.68, 9.19, 33.04], [2.53, 10.44, 33.04], [3.15, 0.06, 32.31], [2.03, 1.28, 32.24], [2.71, 8.36, 30.67], [1.54, 9.58, 30.7], [2.09, 10.94, 30.2], [1.05, 0.38, 29.95], [5.57, 5.15, 44.45], [4.56, 6.25, 44.68], [5.19, 7.52, 44.03], [4.03, 8.76, 43.96], [6.67, 5.88, 42.34], [5.55, 7.1, 42.39], [4.18, 6.69, 41.61], [3.03, 7.93, 41.59], [5.67, 5.03, 40.05], [4.54, 6.28, 40.06], [5.17, 7.53, 39.27], [4.04, 8.77, 39.25], [6.68, 5.87, 37.71], [5.54, 7.11, 37.73], [4.17, 6.7, 36.93], [3.03, 7.94, 36.91], [5.67, 5.03, 35.37], [4.54, 6.28, 35.39], [5.17, 7.53, 34.59], [4.04, 8.77, 34.58], [6.68, 5.86, 33.04], [5.54, 7.1, 33.05], [6.15, 8.37, 32.29], [5.05, 9.61, 32.25], [5.7, 5.05, 30.65], [4.54, 6.26, 30.71], [5.11, 7.59, 29.99], [4.06, 8.74, 29.98], [0.55, 6.82, 44.45], [6.57, 7.91, 44.68], [0.17, 9.19, 44.03], [6.04, 10.43, 43.96], [1.65, 7.54, 42.34], [0.53, 8.77, 42.39], [6.19, 8.36, 41.61], [5.04, 9.6, 41.59], [0.65, 6.7, 40.05], [6.55, 7.94, 40.06], [0.15, 9.2, 39.27], [6.04, 10.44, 39.25], [1.66, 7.53, 37.71], [0.52, 8.77, 37.73], [6.18, 8.36, 36.93], [5.04, 9.6, 36.91], [0.65, 6.7, 35.37], [6.55, 7.94, 35.39], [0.15, 9.2, 34.59], [6.04, 10.44, 34.58], [1.67, 7.53, 33.04], [0.52, 8.76, 33.04], [1.15, 10.03, 32.32], [0.03, 11.27, 32.27], [0.65, 6.69, 30.66], [6.55, 7.93, 30.68], [0.08, 9.28, 30.19], [6.07, 10.43, 29.98], [3.56, 3.49, 44.45], [2.56, 4.58, 44.68], [3.18, 5.86, 44.03], [2.03, 7.1, 43.96], [4.66, 4.22, 42.34], [3.54, 5.44, 42.39], [2.17, 5.03, 41.61], [1.03, 6.27, 41.59], [3.67, 3.37, 40.05], [2.53, 4.61, 40.06], [3.16, 5.87, 39.27], [2.03, 7.11, 39.25], [4.67, 4.2, 37.71], [3.54, 5.44, 37.73], [2.16, 5.03, 36.93], [1.03, 6.28, 36.91], [3.67, 3.37, 35.37], [2.53, 4.61, 35.39], [3.16, 5.87, 34.59], [2.03, 7.11, 34.58], [4.68, 4.2, 33.04], [3.53, 5.44, 33.04], [4.17, 6.72, 32.3], [3.04, 7.94, 32.27], [3.68, 3.37, 30.62], [2.53, 4.59, 30.66], [3.09, 5.97, 30.22], [2.06, 7.08, 30.03], [1.55, 1.83, 44.45], [0.55, 2.92, 44.68], [1.17, 4.2, 44.03], [0.02, 5.43, 43.96], [2.65, 2.55, 42.34], [1.54, 3.77, 42.39], [0.16, 3.36, 41.61], [6.05, 4.61, 41.59], [1.66, 1.71, 40.05], [0.52, 2.95, 40.06], [1.16, 4.2, 39.27], [0.02, 5.44, 39.25], [2.66, 2.54, 37.71], [1.53, 3.78, 37.73], [0.15, 3.37, 36.93], [6.04, 4.61, 36.91], [1.66, 1.71, 35.37], [0.52, 2.95, 35.39], [1.16, 4.2, 34.59], [0.02, 5.44, 34.58], [2.67, 2.54, 33.02], [1.52, 3.77, 33.03], [2.14, 5.05, 32.31], [1.03, 6.27, 32.27], [1.67, 1.7, 30.62], [0.51, 2.91, 30.63], [1.06, 4.3, 30.15], [0.06, 5.41, 29.98]], "relaxed_positions_A": [[0.0, 2.46, 6.7], [1.67, 4.37, 6.52], [5.37, 4.37, 6.52], [5.42, 9.22, 6.78], [1.61, 9.21, 6.78], [5.55, 6.81, 7.11], [1.48, 6.81, 7.11], [3.51, 10.69, 7.25], [3.52, 2.9, 7.21], [1.91, 1.09, 7.57], [5.13, 1.09, 7.56], [0.01, 4.52, 8.41], [0.0, 9.86, 8.55], [1.95, 7.1, 9.43], [5.08, 7.1, 9.43], [3.51, 9.01, 9.68], [3.51, 5.29, 9.96], [1.73, 1.3, 10.01], [5.3, 1.3, 10.01], [5.42, 3.76, 10.11], [1.61, 3.76, 10.11], [5.32, 10.52, 10.2], [1.7, 10.52, 10.2], [7.02, 7.31, 10.88], [0.0, 4.31, 11.87], [1.76, 1.12, 12.47], [5.27, 1.12, 12.47], [1.58, 7.89, 12.63], [5.44, 7.89, 12.63], [5.27, 10.33, 12.66], [1.76, 10.33, 12.66], [3.51, 6.35, 12.86], [3.51, 2.7, 13.0], [5.09, 4.54, 13.41], [1.93, 4.54, 13.41], [0.0, 1.66, 14.04], [0.0, 7.48, 14.47], [5.09, 10.37, 15.11], [1.93, 10.37, 15.11], [3.51, 8.52, 15.51], [3.51, 0.53, 15.66], [1.76, 4.51, 15.86], [5.27, 4.51, 15.86], [1.58, 2.06, 15.89], [5.44, 2.06, 15.89], [5.27, 6.95, 16.05], [1.76, 6.95, 16.05], [0.0, 10.14, 16.64], [0.0, 1.51, 17.69], [1.76, 4.7, 18.29], [5.27, 4.7, 18.29], [5.44, 9.59, 18.45], [1.58, 9.59, 18.45], [5.27, 7.14, 18.48], [1.76, 7.14, 18.48], [3.51, 11.12, 18.68], [3.51, 3.13, 18.83], [1.93, 1.28, 19.23], [5.09, 1.28, 19.23], [0.0, 4.16, 19.87], [0.0, 9.99, 20.3], [1.93, 7.1, 20.93], [5.09, 7.1, 20.93], [3.51, 8.95, 21.33], [3.51, 5.3, 21.48], [1.76, 1.31, 21.68], [5.27, 1.31, 21.68], [5.44, 3.76, 21.71], [1.58, 3.76, 21.71], [5.27, 10.52, 21.87], [1.76, 10.52, 21.87], [0.0, 7.34, 22.47], [0.01, 4.31, 23.53], [1.86, 1.11, 24.1], [5.42, 1.12, 24.14], [1.62, 7.87, 24.23], [5.47, 7.89, 24.27], [5.4, 10.33, 24.3], [1.78, 10.32, 24.3], [3.58, 6.35, 24.48], [3.63, 2.65, 24.68], [5.16, 4.54, 25.16], [2.04, 4.52, 24.82], [0.18, 1.7, 25.73], [0.06, 7.35, 26.05], [5.24, 10.29, 26.73], [2.05, 10.4, 26.73], [3.6, 8.48, 27.22], [3.71, 0.54, 27.12], [2.28, 4.49, 27.19], [5.14, 4.42, 27.62], [1.87, 2.15, 27.43], [5.63, 2.03, 27.6], [5.36, 6.88, 27.76], [1.9, 6.81, 27.47], [0.1, 10.91, 28.11], [4.57, 10.17, 44.53], [3.57, 11.26, 44.76], [4.19, 0.89, 44.12], [3.04, 2.13, 44.04], [5.67, 10.89, 42.42], [4.55, 0.47, 42.47], [3.18, 0.06, 41.7], [2.04, 1.3, 41.68], [4.68, 10.05, 40.13], [3.54, 11.29, 40.15], [4.18, 0.9, 39.35], [3.04, 2.14, 39.33], [5.68, 10.88, 37.79], [4.55, 0.47, 37.81], [3.17, 0.06, 37.01], [2.04, 1.3, 37.0], [4.68, 10.05, 35.45], [3.54, 11.29, 35.47], [4.18, 0.9, 34.67], [3.04, 2.14, 34.66], [5.68, 10.88, 33.11], [4.54, 0.48, 33.12], [5.17, 1.75, 32.35], [4.05, 2.98, 32.32], [4.68, 10.02, 30.71], [3.55, 11.27, 30.75], [4.1, 0.99, 30.2], [3.09, 2.09, 30.08], [6.58, 0.18, 44.53], [5.57, 1.28, 44.76], [6.2, 2.55, 44.12], [5.05, 3.79, 44.04], [0.65, 0.91, 42.42], [6.56, 2.13, 42.47], [5.19, 1.72, 41.7], [4.05, 2.96, 41.68], [6.68, 0.06, 40.13], [5.55, 1.3, 40.15], [6.18, 2.56, 39.35], [5.05, 3.8, 39.33], [0.66, 0.9, 37.79], [6.55, 2.14, 37.81], [5.18, 1.73, 37.01], [4.04, 2.97, 37.0], [6.68, 0.06, 35.45], [5.55, 1.3, 35.47], [6.18, 2.56, 34.67], [5.05, 3.8, 34.66], [0.67, 0.9, 33.11], [6.55, 2.13, 33.12], [0.14, 3.39, 32.33], [6.05, 4.62, 32.32], [6.69, 0.08, 30.77], [5.55, 1.31, 30.76], [6.09, 2.62, 30.03], [5.06, 3.82, 29.94], [2.57, 8.5, 44.53], [1.56, 9.6, 44.76], [2.18, 10.87, 44.12], [1.03, 0.46, 44.04], [3.66, 9.23, 42.42], [2.55, 10.45, 42.47], [1.18, 10.04, 41.7], [0.03, 11.28, 41.68], [2.67, 8.38, 40.13], [1.54, 9.63, 40.15], [2.17, 10.88, 39.35], [1.03, 0.47, 39.33], [3.67, 9.22, 37.79], [2.54, 10.46, 37.81], [1.16, 10.05, 37.01], [0.03, 11.29, 37.0], [2.67, 8.38, 35.45], [1.54, 9.63, 35.47], [2.17, 10.88, 34.67], [1.03, 0.47, 34.66], [3.69, 9.21, 33.11], [2.54, 10.46, 33.12], [3.16, 0.08, 32.37], [2.03, 1.3, 32.32], [2.71, 8.38, 30.75], [1.54, 9.61, 30.78], [2.11, 10.95, 30.24], [1.06, 0.39, 30.01], [5.58, 5.18, 44.53], [4.57, 6.27, 44.76], [5.19, 7.54, 44.12], [4.04, 8.78, 44.04], [6.67, 5.9, 42.42], [5.56, 7.12, 42.47], [4.19, 6.71, 41.7], [3.04, 7.96, 41.68], [5.68, 5.06, 40.13], [4.55, 6.3, 40.15], [5.18, 7.55, 39.35], [4.04, 8.79, 39.33], [6.68, 5.89, 37.79], [5.55, 7.13, 37.81], [4.18, 6.72, 37.01], [3.04, 7.96, 37.0], [5.68, 5.06, 35.45], [4.55, 6.3, 35.47], [5.18, 7.55, 34.67], [4.04, 8.79, 34.66], [6.69, 5.87, 33.11], [5.55, 7.12, 33.13], [6.17, 8.38, 32.35], [5.06, 9.63, 32.33], [5.7, 5.07, 30.7], [4.55, 6.29, 30.78], [5.11, 7.61, 30.06], [4.07, 8.76, 30.06], [0.56, 6.84, 44.53], [6.58, 7.93, 44.76], [0.18, 9.21, 44.12], [6.05, 10.45, 44.04], [1.66, 7.56, 42.42], [0.54, 8.79, 42.47], [6.19, 8.38, 41.7], [5.05, 9.62, 41.68], [0.66, 6.72, 40.13], [6.55, 7.96, 40.15], [0.16, 9.22, 39.35], [6.05, 10.46, 39.33], [1.67, 7.55, 37.79], [0.53, 8.79, 37.81], [6.18, 8.38, 37.01], [5.05, 9.63, 37.0], [0.66, 6.72, 35.45], [6.55, 7.96, 35.47], [0.16, 9.22, 34.67], [6.05, 10.46, 34.66], [1.68, 7.54, 33.11], [0.53, 8.79, 33.12], [1.16, 10.05, 32.38], [0.03, 11.29, 32.34], [0.67, 6.71, 30.73], [6.55, 7.95, 30.75], [0.09, 9.3, 30.23], [6.09, 10.45, 30.05], [3.57, 3.51, 44.53], [2.56, 4.6, 44.76], [3.19, 5.88, 44.12], [2.03, 7.12, 44.04], [4.67, 4.24, 42.42], [3.55, 5.46, 42.47], [2.18, 5.05, 41.7], [1.03, 6.29, 41.68], [3.67, 3.39, 40.13], [2.54, 4.63, 40.15], [3.17, 5.89, 39.35], [2.04, 7.13, 39.33], [4.68, 4.22, 37.79], [3.54, 5.47, 37.81], [2.17, 5.06, 37.01], [1.03, 6.3, 37.0], [3.67, 3.39, 35.45], [2.54, 4.63, 35.47], [3.17, 5.89, 34.67], [2.04, 7.13, 34.66], [4.68, 4.22, 33.1], [3.54, 5.46, 33.12], [4.17, 6.74, 32.36], [3.05, 7.96, 32.36], [3.69, 3.39, 30.68], [2.53, 4.61, 30.74], [3.09, 5.99, 30.27], [2.07, 7.1, 30.16], [1.56, 1.85, 44.53], [0.56, 2.94, 44.76], [1.18, 4.22, 44.12], [0.03, 5.45, 44.04], [2.66, 2.57, 42.42], [1.54, 3.79, 42.47], [0.17, 3.38, 41.7], [6.05, 4.63, 41.68], [1.67, 1.73, 40.13], [0.53, 2.97, 40.15], [1.16, 4.22, 39.35], [0.03, 5.47, 39.33], [2.67, 2.56, 37.79], [1.54, 3.8, 37.81], [0.16, 3.39, 37.01], [6.05, 4.63, 37.0], [1.67, 1.73, 35.45], [0.53, 2.97, 35.47], [1.16, 4.22, 34.67], [0.03, 5.47, 34.66], [2.68, 2.55, 33.09], [1.53, 3.79, 33.11], [2.15, 5.07, 32.37], [1.03, 6.29, 32.36], [1.68, 1.72, 30.66], [0.51, 2.94, 30.69], [1.07, 4.32, 30.2], [0.07, 5.43, 30.06]], "largest_force_eV_per_A": 0.057}, "notes_on_the_results": {"warnings": ["Alone, the slab of PdSe has rearranged, moving an atom of Pd by 1.6 Å. Its bare levels are that slab's, and the work is measured against it."]}, "run_times": ["structure search with the learned potential PET-MAD and D3 (292 atoms): 761 s on 16 vCPUs (AMD EPYC).", "r²SCAN+rVV10 potentials and edges of a bulk crystal in our DFT code, 2 runs (4 to 48 atoms): 3 to 15 s each on 16 vCPUs (AMD EPYC).", "HSE06 band edges of a bulk crystal in our DFT code (48 atoms): 32 s on 60 vCPUs (AMD EPYC).", "HSE06 band edges of a bulk crystal in our DFT code (4 atoms): 4 s on 16 vCPUs (AMD EPYC).", "r²SCAN+rVV10 relaxation of a slab in our DFT code, 5 runs (96 to 292 atoms): 109 to 2,665 s each on 16 vCPUs (AMD EPYC, Intel Xeon).", "r²SCAN+rVV10 single point of a slab in our DFT code, 5 runs (96 to 292 atoms): 81 to 653 s each on 16 vCPUs (AMD EPYC, Intel Xeon)."]}